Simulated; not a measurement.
{"title": "Native point defects in RhSi", "crystal": {"formula": "RhSi", "structure": "MnP type", "space group": "Pnma (62)", "r²SCAN conventional cell's edges in Å, and its angles": [5.544, 3.09, 6.379, 90.0, 90.0, 90.0]}, "method": "Plane-wave PAW DFT in our DFT code, in a periodic cell of 96 sites, at the perfect crystal's lattice at 0 K, with no spin–orbit coupling or zero-point energy. The learned potential PET-MAD proposed the starting structures, and gives none of the values. Structures and vibrations are r²SCAN's, without spin, with 0.25 eV of Gaussian smearing and k-points about 0.22 Å⁻¹ apart. Energies are single points on an interpolated mesh that is three times as fine, extrapolated from 0.15 eV of smearing to none, each with a search for lower electronic and magnetic states at 0.34 Å⁻¹. PBEsol and RPBE take those structures, scaled to their own volumes of the crystal. The smooth cutoff's middle is 450 eV in r²SCAN and 360 eV in the others. Each energy is corrected to zero pressure, by r²SCAN's stress and bulk modulus.", "lab_check": "This method missed its lab check. The main method differed from the measured values of 12 energies of vacancies' formation and migration by 12% on average; 5 elements' activation energies of self-diffusion by 3% on average; 5 elements' diffusion coefficients at high temperatures by a factor of 6.9 on average (all too low); 7 tracers' activation energies in compounds by 27% on average (5 too high); and 4 tracers' diffusion coefficients in compounds by a factor of 110 on average (all too low). Those are in Al, Co, Cu, Mo, MoSi2, Ni2Si, Ni3Al, NiAl, TiAl and W, and we found no firm value for Ru, Rh or Ir. Only the compounds' tracers were outside our limits. Compounds were taken as exactly stoichiometric, though a slight excess of one element can move their energies by more than these misses.", "our_tests": "In r²SCAN, in five or six crystals of high symmetry, cells of over twice the size moved 24 single defects' formation energies by 2% on average (0.13 eV at most), and 10 vacancies' barriers by 2% (0.08 eV). One of those cells' 9 searches for an interstitial missed its lowest form, by 0.2 eV. Denser k-points moved such energies by under 1% on average, and prefactors by up to threefold. A second search, on another potential, repeated 20 of 20 defects' barriers, and VASP's single points differed on 13 by under 1% on average (0.04 eV at most). A search can still miss a lower form or route. ", "about": "Defects are dilute and in equilibrium, which a real film may be far from at 400 °C or less. All methods take their entropies from r²SCAN's classical harmonic vibrations, with any under 1.0 THz raised to that, and with an even thermal expansion to first order. Electrons' and spins' entropies are left out. A compound's formation energies are effective ones: the slope of the Arrhenius plot of a defect's number at 300 °C, at a fixed composition, which is about zero for the defect that holds an excess. An excess of either element is held in solution, though a real crystal may shed it as another phase. Lengths are in Å, volumes in Å³, charges in e and moments in μB. Bader charges are rough, and are left out where the program found their basins unstable.", "search": "Each unlike site's vacancy or antisite was shaken, and an extra atom was tried in the holes and as dumbbells. DFT relaxed the lowest few of each. A compound's vacancy may fall lower by taking in an atom of the other element, which isn't sought here.", "supercell": [[0.0, -9.2694, 6.3786], [0.0, 9.2694, 6.3786], [-11.0889, 0.0, -6.3786]], "perfect crystal, in r²SCAN": {"Si": {"mean Bader charge": 0.81, "mean Bader volume": 10.78}, "Rh": {"mean Bader charge": -0.81, "mean Bader volume": 16.6}}, "sets of far-apart defects that keep the composition, eV": {"the vacancies of one formula unit": {"r²SCAN": 4.32, "PBEsol": 4.44, "RPBE": 3.92}, "one antisite of each kind": {"r²SCAN": 6.21, "PBEsol": 6.03, "RPBE": 5.69}, "Rh's vacancy and interstitial": {"r²SCAN": 5.47, "PBEsol": 5.32, "RPBE": 4.97}, "Si's vacancy and interstitial": {"r²SCAN": 5.11, "PBEsol": 5.29, "RPBE": 4.74}}, "defects": [{"defect": "Rh vacancy", "stoichiometric": {"effective formation energy, eV": {"r²SCAN": 2.16, "PBEsol": 2.22, "RPBE": 1.96}, "log10 of its share of the sites at 400 °C": {"r²SCAN": -15.6, "PBEsol": -16.0, "RPBE": -14.1}}, "0.2 at.% more Rh": {"effective formation energy, eV": {"r²SCAN": 3.77, "PBEsol": 3.73, "RPBE": 3.46}, "log10 of its share of the sites at 400 °C": {"r²SCAN": -25.4, "PBEsol": -25.1, "RPBE": -23.0}}, "0.2 at.% more Si": {"effective formation energy, eV": {"r²SCAN": 0.67, "PBEsol": 0.72, "RPBE": 0.62}, "log10 of its share of the sites at 400 °C": {"r²SCAN": -6.7, "PBEsol": -7.1, "RPBE": -6.3}}, "r²SCAN relaxation volume": -4.2, "in r²SCAN": {"parts": [{"part": "Rh vacancy", "neighbours": {"Si": "2 at 2.32, 1 at 2.35, 2 at 2.43, 1 at 2.49", "Rh": "1 at 2.78, 1 at 2.79, 2 at 2.96"}, "neighbours in the perfect cell": {"Si": "3 at 2.41, 1 at 2.47, 2 at 2.51", "Rh": "2 at 2.84, 2 at 3.01"}, "neighbours' mean Bader charges": {"Si": 0.74, "Rh": -0.88}}]}, "structure": {"elements, in order": "Si48Rh47", "positions": [[-1.7591, -2.3171, 6.0107], [-3.775, -0.835, 0.4257], [-4.4766, -2.3175, 3.509], [-1.0831, -0.798, 2.7761], [-1.7288, 6.9522, 6.0136], [-3.7978, -0.7858, 6.741], [-4.5271, 6.9522, 3.5708], [-1.0206, -0.7754, 9.2143], [-1.7474, 0.7604, 6.0139], [-3.7929, 2.3315, 0.3615], [-4.5217, 0.7545, 3.5489], [-1.0162, 2.3195, 2.8226], [-1.7546, 0.7774, -0.3555], [-3.7933, 2.3033, 6.74], [-4.5207, -8.492, 3.5617], [-1.0163, 2.3152, 9.201], [-1.7547, 3.8575, 6.0229], [-3.7976, -3.8488, 6.7409], [-4.5205, 3.8574, 3.5615], [-1.0202, -3.8594, 9.2141], [-1.747, -5.3951, 6.014], [-3.7747, 5.4703, 6.8042], [-4.5215, -5.3891, 3.5492], [-1.0836, -3.8373, 2.776], [-7.2957, 3.8623, -0.3649], [-9.3386, -3.8577, 0.3575], [-10.0668, 3.8557, -2.8245], [-6.5547, -3.8557, 2.8258], [-7.2994, -2.3175, 6.0209], [-9.3386, -0.7766, 0.3572], [-10.065, -2.3171, 3.5553], [-6.5548, -0.7788, 2.8258], [-7.292, 0.7694, -0.364], [-9.3374, -6.9487, 0.3641], [-10.0857, 0.7534, -2.8369], [-6.5625, -6.949, 2.8263], [-7.2956, 0.7722, 6.0137], [-9.3373, 2.3138, 0.3638], [-10.0669, 0.7786, 3.5542], [-6.5626, 2.3142, 2.8262], [-7.2918, -5.4039, -0.364], [-9.3306, 5.403, 0.3636], [-10.0857, 3.8814, 3.5414], [-6.5625, 5.4063, 2.8374], [-7.294, -2.3171, -0.3678], [-9.3306, -0.7686, 6.7426], [-10.0954, -2.3176, -2.8416], [-6.5626, 8.4978, 2.8373], [-2.7931, -0.7904, 4.4357], [-5.4684, -2.317, 1.2785], [-0.0221, -0.7796, 5.085], [-2.7615, -2.3171, 8.2864], [-2.7774, 8.4997, 4.5058], [-5.5352, -2.3175, 7.6797], [-0.0036, -0.7668, 11.4679], [-2.7627, 0.7979, 1.8906], [-2.7832, 2.3076, 4.4832], [-5.5281, 0.769, 1.2999], [-0.012, 2.2993, 5.084], [-2.7615, 0.7527, 8.2753], [-2.7828, -6.942, 4.4834], [-5.5353, 0.767, 7.6771], [-0.0115, -6.9342, 5.0839], [-2.7611, 3.8827, 1.8969], [-2.7771, 5.4052, 4.5059], [-5.5349, 3.8676, 1.2988], [-0.0037, 5.4011, 5.0887], [-2.7625, 3.8369, 8.2693], [-2.7931, -3.8441, 4.4363], [-5.5282, -5.4035, 1.3002], [-0.0218, -3.8553, 5.0853], [-8.3033, -5.3993, 1.8945], [-8.3235, -3.862, 4.4777], [-11.0768, -5.4008, 1.2947], [-5.555, -3.8459, 5.0889], [-8.2894, -2.317, 1.899], [-8.3233, -0.7731, 4.478], [-11.0774, -2.3173, 1.2942], [-5.5547, -0.7891, 5.0887], [-8.3077, -8.4953, 1.8976], [-8.3291, 2.3107, -1.8985], [-11.081, 0.7674, -5.0935], [-5.5543, 2.3298, -1.2884], [-8.3035, 0.7646, 1.8949], [-8.3289, 2.324, 4.4804], [-11.0771, 0.7655, 1.2947], [-5.5543, 2.305, 5.0901], [-8.3075, 3.8605, 1.8977], [-8.3339, -3.8587, -1.9015], [-11.0808, 3.8669, 1.2847], [-5.5481, 5.4006, 5.104], [-8.3149, 6.9518, 1.8997], [-8.3343, -0.7759, -1.9017], [-11.1271, 6.9517, 1.2854], [-5.5485, -0.7659, -1.2749]]}}, {"defect": "Si vacancy", "stoichiometric": {"effective formation energy, eV": {"r²SCAN": 2.16, "PBEsol": 2.22, "RPBE": 1.96}, "log10 of its share of the sites at 400 °C": {"r²SCAN": -15.6, "PBEsol": -16.0, "RPBE": -14.1}}, "0.2 at.% more Rh": {"effective formation energy, eV": {"r²SCAN": 0.54, "PBEsol": 0.71, "RPBE": 0.45}, "log10 of its share of the sites at 400 °C": {"r²SCAN": -5.8, "PBEsol": -7.0, "RPBE": -5.1}}, "0.2 at.% more Si": {"effective formation energy, eV": {"r²SCAN": 3.65, "PBEsol": 3.72, "RPBE": 3.3}, "log10 of its share of the sites at 400 °C": {"r²SCAN": -24.5, "PBEsol": -25.0, "RPBE": -21.8}}, "r²SCAN relaxation volume": -4.0, "in r²SCAN": {"parts": [{"part": "Si vacancy", "neighbours": {"Rh": "2 at 2.44, 1 at 2.47, 1 at 2.56, 2 at 2.58", "Si": "2 at 2.56"}, "neighbours in the perfect cell": {"Rh": "3 at 2.41, 1 at 2.47, 2 at 2.51", "Si": "2 at 2.66"}, "neighbours' mean Bader charges": {"Rh": -0.8, "Si": 0.79}}]}, "structure": {"elements, in order": "Si47Rh48", "positions": [[-3.7785, -0.7558, 0.3804], [-4.5211, -2.3174, 3.5461], [-1.0311, -0.7906, 2.8298], [-1.7684, 6.952, 6.0079], [-3.7539, -0.8753, 6.6912], [-4.5183, 6.9521, 3.5854], [-1.0332, -0.799, 9.2143], [-1.7573, 0.6701, 6.0108], [-3.7871, 2.3652, 0.3637], [-4.5036, 0.7464, 3.5604], [-1.0201, 2.3448, 2.8222], [-1.7433, 0.8042, -0.3502], [-3.7871, 2.2696, 6.7424], [-4.5211, -8.488, 3.5493], [-1.0202, 2.2899, 9.2007], [-1.7433, 3.8303, 6.0286], [-3.7541, -3.7594, 6.6913], [-4.5212, 3.8533, 3.5493], [-1.0331, -3.8358, 9.2144], [-1.7573, -5.3051, 6.011], [-3.7783, 5.3905, 6.7591], [-4.5034, -5.3809, 3.5607], [-1.031, -3.8441, 2.8299], [-7.2977, 3.8668, -0.3604], [-9.3561, -3.849, 0.3421], [-10.07, 3.8629, -2.8275], [-6.5624, -3.8611, 2.824], [-7.3175, -2.3173, 6.0278], [-9.3563, -0.7858, 0.3423], [-10.0636, -2.3174, 3.5359], [-6.5624, -0.7737, 2.8238], [-7.2915, 0.7698, -0.3627], [-9.3391, -6.9416, 0.365], [-10.0552, 0.777, -2.835], [-6.5571, -6.9581, 2.8208], [-7.2977, 0.7679, 6.0182], [-9.3391, 2.3069, 0.365], [-10.0701, 0.7718, 3.5511], [-6.5571, 2.3234, 2.8208], [-7.2913, -5.4045, -0.3627], [-9.3477, 5.4089, 0.3677], [-10.0552, 3.8576, 3.5434], [-6.5622, 5.412, 2.8365], [-7.2809, -2.3174, -0.3637], [-9.3478, -0.774, 6.7462], [-10.1045, -2.3175, -2.789], [-6.5623, 8.4922, 2.8365], [-2.7562, -2.3173, 1.8984], [-2.8317, -0.7967, 4.4469], [-5.5148, -2.3174, 1.2866], [-0.0119, -0.6831, 5.0373], [-2.7989, -2.3175, 8.3535], [-2.7864, 8.5531, 4.5091], [-5.5497, -2.3173, 7.6822], [-0.0187, -0.7679, 11.4586], [-2.7542, 0.831, 1.8878], [-2.7864, 2.2919, 4.4877], [-5.5253, 0.7823, 1.299], [-0.018, 2.3122, 5.0838], [-2.7531, 0.6899, 8.2659], [-2.7865, -6.9267, 4.4877], [-5.5202, 0.7446, 7.669], [-0.0181, -6.9469, 5.0838], [-2.753, 3.9447, 1.8874], [-2.7864, 5.3508, 4.5092], [-5.5203, 3.8902, 1.2905], [-0.0187, 5.4025, 5.0801], [-2.7542, 3.8038, 8.2665], [-2.8315, -3.8381, 4.4472], [-5.5252, -5.4169, 1.2991], [-0.012, -3.952, 5.0372], [-8.3013, -5.3904, 1.8922], [-8.3382, -3.8624, 4.4801], [-11.0736, -5.366, 1.2818], [-5.5802, -3.851, 5.0894], [-8.2789, -2.3174, 1.8911], [-8.3382, -0.7722, 4.4801], [-11.0552, -2.3175, 1.3354], [-5.5803, -0.7835, 5.0892], [-8.2968, -8.4941, 1.8954], [-8.3281, 2.3151, -1.9003], [-11.0738, 0.7873, -5.082], [-5.5566, 2.3363, -1.2921], [-8.3014, 0.7557, 1.8922], [-8.3282, 2.3196, 4.4782], [-11.0738, 0.7312, 1.2818], [-5.5565, 2.2984, 5.0866], [-8.2968, 3.8595, 1.8953], [-8.316, -3.8552, -1.8944], [-11.0738, 3.8474, 1.2966], [-5.5468, 5.3911, 5.0954], [-8.3203, 6.9523, 1.9073], [-8.316, -0.7796, -1.8943], [-11.085, 6.9522, 1.2824], [-5.5468, -0.7564, -1.2833]]}}, {"defect": "Rh on Si's site", "stoichiometric": {"effective formation energy, eV": {"r²SCAN": 3.23, "PBEsol": 3.03, "RPBE": 3.01}, "log10 of its share of the sites at 400 °C": {"r²SCAN": -22.3, "PBEsol": -20.8, "RPBE": -20.6}}, "0.2 at.% more Rh": {"effective formation energy, eV": {"r²SCAN": 0.0, "PBEsol": 0.0, "RPBE": 0.0}, "log10 of its share of the sites at 400 °C": {"r²SCAN": -2.7, "PBEsol": -2.7, "RPBE": -2.7}}, "0.2 at.% more Si": {"effective formation energy, eV": {"r²SCAN": 6.21, "PBEsol": 6.03, "RPBE": 5.69}, "log10 of its share of the sites at 400 °C": {"r²SCAN": -40.0, "PBEsol": -38.7, "RPBE": -36.1}}, "r²SCAN relaxation volume": 4.2, "in r²SCAN": {"parts": [{"part": "Rh on Si's site", "neighbours": {"Si": "2 at 2.39, 2 at 3.05", "Rh": "2 at 2.59, 2 at 2.61, 2 at 2.75"}, "Bader charge": -0.48, "Bader volume": 16.2}]}, "structure": {"elements, in order": "Si47Rh49", "positions": [[-3.7833, -0.7449, 0.3954], [-4.4661, -2.3171, 3.5663], [-1.0181, -0.7494, 2.7712], [-1.7727, 6.9519, 6.0062], [-3.7567, -0.9115, 6.6935], [-4.5485, 6.9519, 3.6484], [-1.0259, -0.7756, 9.2634], [-1.748, 0.7255, 6.0125], [-3.8044, 2.3744, 0.3529], [-4.5536, 0.7967, 3.5239], [-1.0217, 2.3655, 2.8175], [-1.7484, 0.8136, -0.3382], [-3.8044, 2.2603, 6.7319], [-4.5278, -8.4973, 3.5429], [-1.0216, 2.269, 9.1959], [-1.7484, 3.821, 6.0406], [-3.7563, -3.7232, 6.6937], [-4.5279, 3.8625, 3.5429], [-1.0257, -3.8597, 9.2636], [-1.7477, -5.3608, 6.0124], [-3.7833, 5.3795, 6.774], [-4.5534, -5.431, 3.5243], [-1.018, -3.8855, 2.7715], [-7.2904, 3.8677, -0.3632], [-9.3541, -3.8373, 0.3379], [-10.0559, 3.8766, -2.8239], [-6.5518, -3.856, 2.8232], [-7.2926, -2.3173, 6.0333], [-9.3543, -0.7978, 0.338], [-10.0417, -2.3175, 3.5852], [-6.552, -0.7788, 2.8231], [-7.3051, 0.7708, -0.366], [-9.3315, -6.9314, 0.3593], [-10.0478, 0.8136, -2.8627], [-6.5645, -6.9701, 2.8074], [-7.2905, 0.767, 6.0155], [-9.3314, 2.2965, 0.3593], [-10.0562, 0.7579, 3.5546], [-6.5648, 2.3353, 2.8074], [-7.3051, -5.4057, -0.366], [-9.3359, 5.4103, 0.3768], [-10.048, 3.8211, 3.516], [-6.5708, 5.4161, 2.8485], [-7.2814, -2.3174, -0.3654], [-9.3359, -0.7757, 6.7553], [-10.1189, -2.3174, -2.7864], [-6.5708, 8.4879, 2.8485], [-2.7477, -2.3174, 1.9006], [-2.8202, -0.598, 4.3384], [-5.5092, -2.3174, 1.2928], [-0.0193, -0.6341, 5.0079], [-2.7695, -2.318, 8.5298], [-2.7879, 8.5824, 4.5345], [-5.5345, -2.3175, 7.6992], [-0.0102, -0.7608, 11.4825], [-2.7601, 0.8699, 1.869], [-2.7938, 2.3267, 4.4767], [-5.5372, 0.7911, 1.2921], [-0.0137, 2.329, 5.0818], [-2.7583, 0.6766, 8.246], [-2.7937, -6.9614, 4.4765], [-5.5197, 0.7224, 7.6708], [-0.0137, -6.9639, 5.0818], [-2.7583, 3.9575, 1.8676], [-2.7879, 5.3213, 4.5345], [-5.5197, 3.9121, 1.2922], [-0.0101, 5.3952, 5.104], [-2.76, 3.7651, 8.2478], [-2.8199, -4.0359, 4.3396], [-5.5371, -5.4257, 1.2923], [-0.0193, -4.0006, 5.008], [-8.3049, -5.3806, 1.8881], [-8.3233, -3.8616, 4.4835], [-11.0742, -5.3422, 1.2857], [-5.5558, -3.8585, 5.0817], [-8.2767, -2.3175, 1.9012], [-8.3236, -0.7731, 4.4834], [-11.0433, -2.3177, 1.3773], [-5.5562, -0.7758, 5.0816], [-8.2925, -8.4907, 1.8899], [-8.3272, 2.3208, -1.9076], [-11.065, 0.8252, -5.093], [-5.5655, 2.3258, -1.2924], [-8.3051, 0.7457, 1.8881], [-8.3274, 2.3138, 4.4709], [-11.0744, 0.707, 1.2856], [-5.5656, 2.3088, 5.0862], [-8.2926, 3.856, 1.8899], [-8.3296, -3.8589, -1.8943], [-11.0649, 3.8095, 1.2856], [-5.5567, 5.3727, 5.1118], [-8.3226, 6.9521, 1.9154], [-8.3296, -0.776, -1.8943], [-11.0862, 6.952, 1.286], [-5.5567, -0.7383, -1.2668], [-1.931, -2.3165, 6.0566]]}}, {"defect": "Si on Rh's site", "stoichiometric": {"effective formation energy, eV": {"r²SCAN": 2.98, "PBEsol": 3.0, "RPBE": 2.67}, "log10 of its share of the sites at 400 °C": {"r²SCAN": -20.5, "PBEsol": -20.6, "RPBE": -18.2}}, "0.2 at.% more Rh": {"effective formation energy, eV": {"r²SCAN": 6.21, "PBEsol": 6.03, "RPBE": 5.69}, "log10 of its share of the sites at 400 °C": {"r²SCAN": -40.0, "PBEsol": -38.7, "RPBE": -36.1}}, "0.2 at.% more Si": {"effective formation energy, eV": {"r²SCAN": 0.0, "PBEsol": 0.0, "RPBE": 0.0}, "log10 of its share of the sites at 400 °C": {"r²SCAN": -2.7, "PBEsol": -2.7, "RPBE": -2.7}}, "r²SCAN relaxation volume": 2.0, "in r²SCAN": {"parts": [{"part": "Si on Rh's site", "neighbours": {"Si": "1 at 2.51, 2 at 2.53, 2 at 2.58, 1 at 2.61", "Rh": "1 at 2.64, 2 at 2.74, 1 at 2.98, 2 at 3.10"}, "Bader charge": 0.21, "Bader volume": 13.5}]}, "structure": {"elements, in order": "Si49Rh47", "positions": [[-1.7358, -2.3173, 5.9995], [-3.8267, -0.7659, 0.3723], [-4.6247, -2.3174, 3.5889], [-0.9165, -0.6449, 2.8542], [-1.7247, 6.9522, 5.9819], [-3.8031, -0.7843, 6.7234], [-4.5431, 6.9521, 3.545], [-1.0237, -0.7838, 9.2181], [-1.7572, 0.7619, 5.9798], [-3.79, 2.3364, 0.3603], [-4.5201, 0.7842, 3.5512], [-1.017, 2.3547, 2.8206], [-1.7453, 0.7699, -0.3665], [-3.7899, 2.2983, 6.7388], [-4.5278, -8.5048, 3.5507], [-1.017, 2.28, 9.1992], [-1.7453, 3.8648, 6.012], [-3.8031, -3.8504, 6.7234], [-4.5278, 3.87, 3.5507], [-1.0237, -3.8509, 9.2182], [-1.7572, -5.3967, 5.9798], [-3.8268, 5.4005, 6.7508], [-4.5201, -5.4189, 3.5512], [-0.9166, -3.9897, 2.8542], [-7.2988, 3.86, -0.358], [-9.3315, -3.8595, 0.3685], [-10.0674, 3.8742, -2.8242], [-6.5778, -3.8704, 2.8096], [-7.3101, -2.3174, 6.0166], [-9.3315, -0.7752, 0.3686], [-10.069, -2.3174, 3.5661], [-6.5777, -0.7644, 2.8095], [-7.2952, 0.776, -0.3645], [-9.3336, -6.9382, 0.3615], [-10.0374, 0.8115, -2.811], [-6.5578, -6.9558, 2.8256], [-7.2988, 0.7746, 6.0205], [-9.3336, 2.3035, 0.3615], [-10.0673, 0.7605, 3.5544], [-6.5578, 2.3211, 2.8256], [-7.2952, -5.4107, -0.3645], [-9.3334, 5.4041, 0.3833], [-10.0375, 3.8233, 3.5676], [-6.5702, 5.406, 2.82], [-7.3132, -2.3174, -0.3639], [-9.3334, -0.7694, 6.7619], [-10.0676, -2.3174, -2.8008], [-6.5702, 8.4981, 2.8199], [-2.6349, -2.3172, 2.0524], [-2.7769, -0.8561, 4.3603], [-5.518, -2.3176, 1.2805], [-0.0165, -0.7533, 5.0964], [-2.7699, -2.3174, 8.2595], [-2.7859, 8.4755, 4.505], [-5.5433, -2.3174, 7.656], [-0.0011, -0.7761, 11.4949], [-2.7592, 0.78, 1.8931], [-2.777, 2.3413, 4.4722], [-5.5293, 0.7755, 1.293], [-0.0068, 2.3288, 5.0849], [-2.7678, 0.7375, 8.2566], [-2.777, -6.9761, 4.4722], [-5.5368, 0.7679, 7.669], [-0.0068, -6.9635, 5.0849], [-2.7677, 3.8972, 1.8781], [-2.7858, 5.4288, 4.5052], [-5.5368, 3.8668, 1.2905], [-0.0011, 5.4107, 5.1163], [-2.7592, 3.8548, 8.2716], [-2.7769, -3.7785, 4.3604], [-5.5293, -5.4102, 1.293], [-0.0165, -3.8814, 5.0964], [-8.307, -5.4047, 1.899], [-8.3242, -3.8651, 4.4841], [-11.0854, -5.3818, 1.2915], [-5.5472, -3.8929, 5.0882], [-8.3239, -2.3174, 1.9098], [-8.3242, -0.7697, 4.484], [-11.0889, -2.3174, 1.293], [-5.5472, -0.7419, 5.0882], [-8.3069, -8.4838, 1.8992], [-8.3189, 2.328, -1.8965], [-11.0753, 0.8187, -5.0984], [-5.5476, 2.3155, -1.2915], [-8.3071, 0.7701, 1.899], [-8.3189, 2.3068, 4.4821], [-11.0855, 0.7472, 1.2916], [-5.5477, 2.3192, 5.0871], [-8.3069, 3.8491, 1.8992], [-8.3322, -3.8698, -1.8991], [-11.0754, 3.816, 1.2802], [-5.5696, 5.4036, 5.0846], [-8.3208, 6.952, 1.9088], [-8.3321, -0.765, -1.8991], [-11.1712, 6.952, 1.3604], [-5.5696, -0.7689, -1.2939]]}}, {"defect": "Rh interstitial", "stoichiometric": {"effective formation energy, eV": {"r²SCAN": 3.31, "PBEsol": 3.1, "RPBE": 3.01}, "log10 of its share of the sites at 400 °C": {"r²SCAN": -21.9, "PBEsol": -20.3, "RPBE": -19.7}}, "0.2 at.% more Rh": {"effective formation energy, eV": {"r²SCAN": 1.7, "PBEsol": 1.58, "RPBE": 1.51}, "log10 of its share of the sites at 400 °C": {"r²SCAN": -12.2, "PBEsol": -11.3, "RPBE": -10.7}}, "0.2 at.% more Si": {"effective formation energy, eV": {"r²SCAN": 4.81, "PBEsol": 4.6, "RPBE": 4.35}, "log10 of its share of the sites at 400 °C": {"r²SCAN": -30.8, "PBEsol": -29.3, "RPBE": -27.4}}, "r²SCAN relaxation volume": 19.5, "in r²SCAN": {"parts": [{"part": "Rh interstitial", "neighbours": {"Si": "2 at 2.18, 1 at 2.25, 1 at 2.31", "Rh": "2 at 2.59, 3 at 2.63"}, "Bader charge": -1.69, "Bader volume": 16.0}]}, "structure": {"elements, in order": "Si48Rh49", "positions": [[-3.8223, -0.8078, 0.3571], [-4.4934, -2.3386, 3.5736], [-1.0122, -0.7894, 2.8302], [-1.7486, 6.9398, 6.0124], [-3.8294, -0.6922, 6.736], [-4.5298, 6.958, 3.5557], [-1.0317, -0.6435, 9.2768], [-1.7404, 0.8379, 6.0576], [-3.8298, 2.2371, 0.3574], [-4.5723, 0.7984, 3.5365], [-1.0316, 2.1888, 2.8983], [-1.7403, 0.7073, -0.3209], [-3.8222, 2.3528, 6.7355], [-4.5722, -8.5226, 3.5366], [-1.0122, 2.3344, 9.2087], [-1.7486, 3.8747, 6.0123], [-3.9557, -3.8623, 6.8685], [-4.5299, 3.8566, 3.5556], [-1.0096, -3.8623, 9.1963], [-1.717, -5.7411, 5.8926], [-3.7939, 5.4072, 6.746], [-4.4936, -5.3859, 3.5735], [-1.0209, -3.8623, 2.8071], [-7.3013, 3.8725, -0.3658], [-9.4121, -3.8622, 0.4207], [-10.0722, 3.8581, -2.8454], [-6.5786, -3.8622, 2.8305], [-7.3012, -2.3273, 6.0128], [-9.2889, -0.7296, 0.3401], [-10.0721, -2.3127, 3.5331], [-6.5561, -0.7987, 2.8245], [-7.2898, 0.7858, -0.381], [-9.2889, -6.9948, 0.3402], [-10.0206, 0.8048, -2.8458], [-6.5561, -6.9258, 2.8245], [-7.2897, 0.7593, 5.9976], [-9.3117, 2.3354, 0.3573], [-10.0206, 0.7405, 3.5328], [-6.5718, 2.3103, 2.8276], [-7.3117, -5.3893, -0.3578], [-9.3348, 5.4073, 0.3626], [-10.0569, 3.8459, 3.5735], [-6.5655, 5.4073, 2.8132], [-7.3117, -2.3351, -0.3578], [-9.3117, -0.7903, 6.7359], [-10.0569, -2.3011, -2.8049], [-6.5717, 8.5042, 2.8276], [-1.7166, -1.9837, 5.8914], [-2.7589, -2.3053, 1.9014], [-2.8114, -0.6323, 4.4418], [-5.5339, -2.3377, 1.2909], [0.0112, -0.6633, 5.073], [-2.7883, -1.9651, 8.3915], [-2.801, 8.5154, 4.5326], [-5.5545, -2.2797, 7.6678], [-0.0006, -0.7947, 11.4733], [-2.7715, 0.6767, 1.9041], [-2.801, 2.2994, 4.5323], [-5.5446, 0.7384, 1.279], [-0.0005, 2.34, 5.0947], [-2.7715, 0.8684, 8.2826], [-2.8115, -7.0919, 4.4419], [-5.5445, 0.8065, 7.6576], [0.0111, -7.0608, 5.0731], [-2.7885, 3.5102, 2.0126], [-2.7752, 5.4072, 4.4566], [-5.5546, 3.8248, 1.2893], [-0.01, 5.4075, 5.0721], [-2.7589, 3.8502, 8.2799], [-2.7639, -3.8625, 4.4303], [-5.5339, -5.3868, 1.2909], [0.0329, -3.8624, 5.032], [-8.3007, -5.4235, 1.8964], [-8.3397, -3.862, 4.4736], [-11.0358, -5.6865, 1.3203], [-5.5655, -3.8622, 5.1012], [-8.3008, -2.3008, 1.8963], [-8.3196, -0.7898, 4.4728], [-11.0359, -2.0377, 1.3205], [-5.5581, -0.7775, 5.0766], [-8.2853, -8.5097, 1.893], [-8.3197, 2.3351, -1.9058], [-11.0498, 0.7083, -5.0805], [-5.5582, 2.3226, -1.3019], [-8.2854, 0.7854, 1.8929], [-8.3256, 2.3074, 4.4753], [-11.0498, 0.8368, 1.2979], [-5.5752, 2.3384, 5.0872], [-8.3118, 3.8633, 1.9015], [-8.3124, -3.8622, -1.8903], [-11.0772, 3.8612, 1.293], [-5.546, 5.4073, 5.0742], [-8.3118, 6.9513, 1.9016], [-8.3255, -0.7623, -1.9032], [-11.0772, 6.9533, 1.2931], [-5.5752, -0.7933, -1.2914], [-1.711, -3.862, 6.9993]]}}, {"defect": "Si interstitial", "stoichiometric": {"effective formation energy, eV": {"r²SCAN": 2.95, "PBEsol": 3.07, "RPBE": 2.78}, "log10 of its share of the sites at 400 °C": {"r²SCAN": -20.1, "PBEsol": -21.0, "RPBE": -18.8}}, "0.2 at.% more Rh": {"effective formation energy, eV": {"r²SCAN": 4.56, "PBEsol": 4.59, "RPBE": 4.28}, "log10 of its share of the sites at 400 °C": {"r²SCAN": -29.9, "PBEsol": -30.1, "RPBE": -27.8}}, "0.2 at.% more Si": {"effective formation energy, eV": {"r²SCAN": 1.46, "PBEsol": 1.57, "RPBE": 1.44}, "log10 of its share of the sites at 400 °C": {"r²SCAN": -11.2, "PBEsol": -12.1, "RPBE": -11.1}}, "r²SCAN relaxation volume": 14.8, "in r²SCAN": {"parts": [{"part": "Si interstitial", "neighbours": {"Si": "2 at 2.27, 1 at 2.37, 1 at 2.45", "Rh": "2 at 2.34, 2 at 2.36, 1 at 2.43, 1 at 2.78"}, "Bader charge": 0.73, "Bader volume": 8.5}]}, "structure": {"elements, in order": "Si49Rh48", "positions": [[-3.7991, -0.7885, 0.3368], [-4.6329, -2.3174, 3.3988], [-1.0124, -0.7855, 2.8461], [-1.7309, 6.952, 6.0051], [-3.7692, -0.4584, 6.9593], [-4.5296, 6.9521, 3.5227], [-1.0224, -0.7571, 9.1842], [-1.7174, 0.8419, 6.0432], [-3.7915, 2.2228, 0.3528], [-4.5205, 0.8516, 3.5237], [-0.9755, 2.2602, 2.8619], [-1.7325, 0.7324, -0.3697], [-3.7916, 2.4119, 6.7313], [-4.5284, -8.499, 3.5656], [-0.9754, 2.3744, 9.2404], [-1.7326, 3.9023, 6.0087], [-3.7694, -4.1756, 6.9605], [-4.5285, 3.8641, 3.5657], [-1.0226, -3.8775, 9.1839], [-1.7177, -5.4765, 6.0433], [-3.7992, 5.423, 6.7154], [-4.5205, -5.4865, 3.5238], [-1.0124, -3.8493, 2.8461], [-7.3273, 3.8269, -0.3491], [-9.3375, -3.8727, 0.3731], [-10.0729, 3.8673, -2.8197], [-6.5949, -3.8772, 2.8016], [-7.3372, -2.3174, 5.9918], [-9.3374, -0.7622, 0.3732], [-10.064, -2.3175, 3.5629], [-6.5949, -0.7578, 2.8016], [-7.3109, 0.7614, -0.3649], [-9.3365, -6.9513, 0.375], [-10.0579, 0.7778, -2.8164], [-6.589, -6.918, 2.8447], [-7.3274, 0.8076, 6.0293], [-9.3364, 2.3166, 0.3751], [-10.0727, 0.7674, 3.559], [-6.5891, 2.2831, 2.8447], [-7.3109, -5.3962, -0.3649], [-9.3271, 5.4036, 0.3769], [-10.0579, 3.8569, 3.5621], [-6.5646, 5.3874, 2.7878], [-7.3307, -2.3175, -0.3919], [-9.3271, -0.7689, 6.7554], [-10.0628, -2.3173, -2.8022], [-6.5648, 8.5169, 2.788], [-4.0399, -2.3175, 5.6911], [-1.6059, -2.3173, 5.9735], [-2.7723, -2.3175, 1.9179], [-2.7932, -0.6867, 4.5334], [-5.5599, -2.3175, 1.2359], [-0.0067, -0.7411, 5.1053], [-2.8159, -2.3167, 8.1865], [-2.7757, 8.4699, 4.447], [-5.5378, -2.317, 7.6027], [0.0049, -0.7816, 11.4733], [-2.7585, 0.7058, 1.9085], [-2.7713, 2.339, 4.5103], [-5.5422, 0.748, 1.2772], [0.0019, 2.3393, 5.1029], [-2.7322, 0.9659, 8.3567], [-2.7713, -6.974, 4.5104], [-5.5533, 0.8742, 7.6681], [0.0018, -6.974, 5.1029], [-2.7322, 3.6686, 1.9781], [-2.7757, 5.4343, 4.4467], [-5.5532, 3.7602, 1.2896], [0.0048, 5.4162, 5.0947], [-2.7585, 3.9287, 8.2871], [-2.7932, -3.9481, 4.5335], [-5.5422, -5.3829, 1.2772], [-0.0068, -3.8936, 5.1052], [-8.3131, -5.4059, 1.9083], [-8.3091, -3.8838, 4.4876], [-11.0736, -5.4477, 1.3064], [-5.5421, -3.995, 5.0657], [-8.3201, -2.3175, 1.9002], [-8.3091, -0.7511, 4.4875], [-11.091, -2.3173, 1.3113], [-5.5422, -0.64, 5.0655], [-8.3086, -8.4813, 1.9053], [-8.3325, 2.3088, -1.8919], [-11.0749, 0.7414, -5.0781], [-5.5625, 2.2773, -1.2936], [-8.313, 0.7711, 1.9083], [-8.3326, 2.3259, 4.4866], [-11.0734, 0.8129, 1.3063], [-5.5626, 2.3571, 5.0849], [-8.3085, 3.8466, 1.9053], [-8.3275, -3.8718, -1.9091], [-11.0748, 3.8932, 1.3004], [-5.5551, 5.4173, 5.0573], [-8.2963, 6.9521, 1.9002], [-8.3275, -0.763, -1.9091], [-11.0775, 6.952, 1.305], [-5.5551, -0.7828, -1.3213]]}}], "run_times": ["r²SCAN relaxation of the crystal, and its stresses in each functional, in our DFT code (8 atoms): 112 s on 16 vCPUs (AMD EPYC).", "r²SCAN relaxation in our DFT code (96 atoms): 14 s on 16 vCPUs (AMD EPYC).", "r²SCAN single point, with a search for lower electronic states, in our DFT code (96 atoms): 958 s on 16 vCPUs (AMD EPYC).", "PBEsol single point, with a search for lower electronic states, in our DFT code, 7 runs (95 to 97 atoms): 13 to 20 s each on one H200.", "RPBE single point, with a search for lower electronic states, in our DFT code, 7 runs (95 to 97 atoms): 13 to 22 s each on one H200.", "r²SCAN vibrations in our DFT code, 8 runs (95 to 97 atoms): 21 to 478 s each on one H200.", "search for forms on a learned potential, 6 runs (95 to 97 atoms): 24 to 157 s each on 16 vCPUs (AMD EPYC).", "r²SCAN single points on proposed structures in our DFT code, 6 runs (95 to 97 atoms): 7 to 13 s each on one H200.", "r²SCAN relaxation in our DFT code, 8 runs (95 to 97 atoms): 8 to 13 s each on one H200.", "r²SCAN single point, with a search for lower electronic states, in our DFT code, 6 runs (95 to 97 atoms): 24 to 57 s each on one H200."]}